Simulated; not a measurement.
{"series": "Clusters of 5 Mn atoms", "what_changes": "the substrate", "about": "These values are gathered from the members' own records, and the series may have further members that aren't given here. A pair of members is compared in the methods that have both. The methods disagree on it if two put it in opposite orders, each by more than any stated margin, and it's otherwise too close to tell if one is within that margin. Signs are counted likewise. A percentage is null where the mean size is within the margin. Agreement between methods doesn't show that they're right.", "quantities": [{"quantity": "heaped less flat, for the whole cluster (positive if flat is lower), in eV", "methods_and_checks": ["Slab DFT in our DFT code, on the lowest flat and heaped clusters that a search with learned potentials and DFT found. Each semilocal method relaxed those, and any hybrid's or VASP's values are single points. A positive binding is a gain. One that breaks or much stretches a bond of the slab counts as reacted, and is used only where no other was found, or where most clusters react. A cluster is heaped if an atom sits on top of others, or stands over 1.2 Å above one and clearly further from the slab, so an upright one counts. Any other is called flat, and can be tilted, puckered or even three-dimensional. Either may be a saddle. This method missed our own marks against measurements. In r²SCAN+rVV10, dimers' binding on metals had a median error of 47% (0.09 eV; always guessing the measured median gives 34%), too strong in 6 of 14, with the right sign in 10 of 11 changes over 0.1 eV. Lone atoms' binding, nearly all on metals, had a median error of 26% (0.53 eV; always guessing the measured median gives 15%), too strong in 21 of 26, with the right sign in 48 of 62 changes over 0.1 eV. Whether the flat cluster of six is the lower gave the observed wetting in 50 of 59 pairs, and wrongly said 'wets' in 9 and 'does not wet' in 0, while guessing that metals alone are wetted gets 50. No nitride, silica or passivated face was among these. The search can miss a form's lowest cluster, and the slab, its mesh or a sheet's cell can be too small. A search of twice the effort from another seed, on 25 random pairs whose surface mostly stays intact, ended over 0.1 eV lower for 8 of 129 structures and as much higher for 1 (by at most 1.2 eV, or 11% of that one's binding against free atoms). It found 6 forms that the first hadn't, and missed 3. With a denser mesh (and a metal one layer thicker) or a wider sheet, the binding per atom of 12 clusters of four against free atoms moved by at most 0.09 eV (2%). Heaped less flat moved by at most 0.11 eV (10% of its mean size), but for one case whose new search missed the lowest heap, by 2.0 eV."], "members": [{"member": "Ag(111)", "r²SCAN+rVV10": 0.51, "RPBE": 0.07, "PBEsol": 0.15}, {"member": "Al(111)", "note": "Its own record lists doubts.", "r²SCAN+rVV10": 0.5, "PBEsol": 0.22}, {"member": "Cu(100)", "r²SCAN+rVV10": 0.84, "RPBE": 0.52, "PBEsol": 0.66}, {"member": "Cu(111)", "r²SCAN+rVV10": 0.73, "RPBE": 0.42, "PBEsol": 0.53}, {"member": "Ir(111)", "r²SCAN+rVV10": 1.67, "RPBE": 1.27, "PBEsol": 1.45}, {"member": "Mo(110)", "r²SCAN+rVV10": 1.38, "RPBE": 1.05, "PBEsol": 1.02}, {"member": "Pt(111)", "note": "Its own record lists doubts.", "r²SCAN+rVV10": 1.79, "RPBE": 1.32, "PBEsol": 1.46}, {"member": "Rh(111)", "note": "Its own record lists doubts.", "PBEsol": 1.44, "r²SCAN+rVV10": 1.71, "RPBE": 1.29}, {"member": "Ru(0001)", "note": "Its own record lists doubts.", "r²SCAN+rVV10": 1.61, "RPBE": 1.27, "PBEsol": 1.43}, {"member": "Ru(0001), with a full layer of H in fcc hollows", "note": "A reacted structure lies 1.8 eV lower in r²SCAN+rVV10. Its own record lists doubts.", "r²SCAN+rVV10": 0.63, "PBEsol": 0.43}, {"member": "Ru(0001), with a quarter layer of O in hcp hollows (2×2)", "note": "A reacted structure lies 3.8 eV lower in r²SCAN+rVV10. Its own record lists doubts.", "r²SCAN+rVV10": 1.09, "PBEsol": 0.61}, {"member": "Ta(110)", "r²SCAN+rVV10": 1.31, "RPBE": 1.0, "PBEsol": 0.96}, {"member": "Ti(0001)", "note": "In r²SCAN+rVV10 its lone adatom is another, from a wider search. Its own record lists doubts.", "PBEsol": 1.43, "r²SCAN+rVV10": 1.02}, {"member": "TiN(111), with a full layer of F in the places of the next N", "note": "A reacted structure lies 0.7 eV lower in r²SCAN+rVV10. Its own record lists doubts.", "r²SCAN+rVV10": -0.85, "PBEsol": -1.32}, {"member": "TiN(111), with a full layer of NH in the places of the next N", "note": "A reacted structure lies 3.8 eV lower in r²SCAN+rVV10. Its own record lists doubts.", "r²SCAN+rVV10": -0.07, "RPBE": -0.83}, {"member": "TiN(111), with a full layer of O in the places of the next N", "r²SCAN+rVV10": 0.17, "RPBE": -0.41, "PBEsol": -0.27}, {"member": "W(110)", "r²SCAN+rVV10": 1.48, "RPBE": 1.19, "PBEsol": 1.17}, {"member": "a free monolayer of MoS₂, with one top S in 16 missing", "note": "Its flat form's atoms differ in height by 1.7 Å, so that form isn't a level layer. A reacted structure lies 1.2 eV lower in r²SCAN+rVV10. Its own record lists doubts.", "r²SCAN+rVV10": 0.04, "PBEsol": -1.32, "rev-vdW-DF2": -1.03}, {"member": "bare AlN(10-10)", "r²SCAN+rVV10": 1.41, "PBEsol": 0.67, "rev-vdW-DF2": 0.78}, {"member": "bare C54-TiSi₂(001)", "note": "A reacted structure lies 1.9 eV lower in r²SCAN+rVV10. Its own record lists doubts.", "r²SCAN+rVV10": 0.39, "RPBE": 0.27, "PBEsol": 0.17}, {"member": "bare CoSi₂(111), ending in a Si–Co–Si trilayer", "note": "Its flat form's atoms differ in height by 1.2 Å, so that form isn't a level layer. Its own record lists doubts.", "r²SCAN+rVV10": 2.26, "RPBE": 2.16}, {"member": "bare GaAs(110)", "note": "Its flat form's atoms differ in height by 1.6 Å, so that form isn't a level layer. Its own record lists doubts.", "r²SCAN+rVV10": 0.71, "rev-vdW-DF2": 0.44}, {"member": "bare GaN(10-10)", "note": "Its own record lists doubts.", "r²SCAN+rVV10": 1.38, "PBEsol": 0.84, "rev-vdW-DF2": 0.94}, {"member": "bare MgO(100)", "note": "Its own record lists doubts.", "r²SCAN+rVV10": -0.86}, {"member": "bare NiAl(110)", "r²SCAN+rVV10": 1.02, "RPBE": 0.69}, {"member": "bare RuAl(110)", "note": "Its own record lists doubts.", "PBEsol": 1.88, "r²SCAN+rVV10": 2.0, "RPBE": 1.6}, {"member": "bare RuO₂(110)", "note": "A reacted structure lies 0.8 eV lower in PBEsol. Its own record lists doubts.", "PBEsol": 0.64, "r²SCAN+rVV10": 1.34}, {"member": "bare Si(100), with buckled dimers (p(2×2))", "note": "Its flat form's atoms differ in height by 1.8 Å, so that form isn't a level layer. In HSE06+D3(BJ) a structure is from another search. Its own record lists doubts.", "r²SCAN+rVV10": 1.1, "PBEsol": 0.11, "rev-vdW-DF2": 0.63}, {"member": "bare TaC(100)", "r²SCAN+rVV10": -0.04, "RPBE": -0.28, "PBEsol": -0.04}, {"member": "bare TiC(100)", "r²SCAN+rVV10": 0.24, "RPBE": -0.13, "PBEsol": -0.28}, {"member": "bare TiN(100)", "r²SCAN+rVV10": -0.35, "RPBE": -0.82, "PBEsol": -0.5}, {"member": "bare TiN(111), ending in Ti", "note": "Its own record lists doubts.", "PBEsol": 1.18, "r²SCAN+rVV10": 0.96, "RPBE": 0.88}, {"member": "bare WC(0001), ending in W", "r²SCAN+rVV10": 1.07, "RPBE": 1.06}, {"member": "bare ZrN(100)", "note": "Its own record lists doubts.", "r²SCAN+rVV10": -0.63, "RPBE": -1.09, "PBEsol": -1.21}, {"member": "bare cubic TaN(100), distorted", "note": "In r²SCAN+rVV10 its lone adatom is another, from a wider search. Its own record lists doubts.", "PBEsol": -0.65, "r²SCAN+rVV10": -0.22, "RPBE": -0.41}, {"member": "bare monoclinic HfO₂(-111)", "note": "Its own record lists doubts.", "r²SCAN+rVV10": 0.04, "PBEsol": -0.15}, {"member": "bare wurtzite ZnO(10-10)", "note": "Its flat form's atoms differ in height by 0.9 Å, so that form isn't a level layer. Its own record lists doubts.", "r²SCAN+rVV10": 0.74, "PBEsol": 0.12}, {"member": "bare β-Mo₂N(001)", "note": "A reacted structure lies 0.4 eV lower in PBEsol. Its own record lists doubts.", "PBEsol": 0.47, "r²SCAN+rVV10": 0.68, "RPBE": 0.45}, {"member": "bare β-Si₃N₄(0001)", "note": "Its heaped form reaches 1.5 Å deeper than the flat one, into the surface or a hollow of it, and so isn't a mound on top. Its own record lists doubts.", "r²SCAN+rVV10": 1.49, "PBEsol": 1.44, "rev-vdW-DF2": 1.57}, {"member": "bare θ-TaN(0001), ending in Ta", "note": "In r²SCAN+rVV10 its lone adatom is another, from a wider search. Its own record lists doubts.", "PBEsol": 1.54, "r²SCAN+rVV10": 1.14, "RPBE": 1.19}, {"member": "graphene", "note": "Its own record lists doubts.", "r²SCAN+rVV10": -1.17}, {"member": "hydroxylated monoclinic HfO₂(-111), with 2.3 terminal OH and 2.3 bridging OH per nm²", "note": "A reacted structure lies 1.0 eV lower in r²SCAN+rVV10. Its own record lists doubts.", "r²SCAN+rVV10": -0.24}, {"member": "monolayer 1T-HfS₂", "note": "Its flat form's atoms differ in height by 1.8 Å, so that form isn't a level layer. Its own record lists doubts.", "r²SCAN+rVV10": -0.28, "PBEsol": -0.11}, {"member": "monolayer MoSe₂", "note": "A reacted structure lies 2.1 eV lower in r²SCAN+rVV10. Its own record lists doubts.", "r²SCAN+rVV10": -0.4, "PBEsol": -1.07, "rev-vdW-DF2": -0.96}, {"member": "monolayer MoS₂", "note": "In PBEsol and rev-vdW-DF2 its lone adatom is another, from a wider search. Its own record lists doubts.", "r²SCAN+rVV10": -0.43, "PBEsol": -0.92, "rev-vdW-DF2": -0.91}, {"member": "monolayer MoTe₂", "note": "Its flat form's atoms differ in height by 1.5 Å, so that form isn't a level layer. A reacted structure lies 5.5 eV lower in r²SCAN+rVV10. Its own record lists doubts.", "r²SCAN+rVV10": -0.35}, {"member": "monolayer WSe₂", "note": "Its own record lists doubts.", "r²SCAN+rVV10": -0.51, "PBEsol": -1.06, "rev-vdW-DF2": -1.08}, {"member": "monolayer WS₂", "note": "Its flat form's atoms differ in height by 1.0 Å, so that form isn't a level layer. In PBEsol and rev-vdW-DF2 its lone adatom is another, from a wider search. Its own record lists doubts.", "r²SCAN+rVV10": -0.37, "PBEsol": -1.13, "rev-vdW-DF2": -0.96}, {"member": "monolayer h-BN", "note": "Its own record lists doubts.", "r²SCAN+rVV10": -1.45}, {"member": "α-cristobalite SiO₂(101) with 4.9 single silanols per nm²", "note": "Its flat form's atoms differ in height by 0.9 Å, so that form isn't a level layer. A reacted structure lies 1.8 eV lower in r²SCAN+rVV10. Its own record lists doubts.", "r²SCAN+rVV10": -1.23, "PBEsol": -1.24, "rev-vdW-DF2": -1.05}, {"member": "β-Si₃N₄(10-10) with 4.5 NH₂ and 4.5 NH per nm²", "note": "Its flat form's atoms differ in height by 1.1 Å, so that form isn't a level layer. Its own record lists doubts.", "r²SCAN+rVV10": -1.19, "PBEsol": -0.99, "rev-vdW-DF2": -0.96}, {"member": "θ-TaN(0001), with a full layer of NH in the places of the next N", "note": "Its flat form's atoms differ in height by 1.0 Å, so that form isn't a level layer. A reacted structure lies 4.8 eV lower in PBEsol. In RPBE and r²SCAN+rVV10 a structure is from another search. Its own record lists doubts.", "PBEsol": -1.77, "r²SCAN+rVV10": 1.52, "RPBE": -1.75}]}, {"quantity": "binding per atom, against lone adatoms, in eV", "methods_and_checks": ["Slab DFT in our DFT code, on the lowest flat and heaped clusters that a search with learned potentials and DFT found. Each semilocal method relaxed those, and any hybrid's or VASP's values are single points. A positive binding is a gain. One that breaks or much stretches a bond of the slab counts as reacted, and is used only where no other was found, or where most clusters react. A cluster is heaped if an atom sits on top of others, or stands over 1.2 Å above one and clearly further from the slab, so an upright one counts. Any other is called flat, and can be tilted, puckered or even three-dimensional. Either may be a saddle. This method missed our own marks against measurements. In r²SCAN+rVV10, dimers' binding on metals had a median error of 47% (0.09 eV; always guessing the measured median gives 34%), too strong in 6 of 14, with the right sign in 10 of 11 changes over 0.1 eV. Lone atoms' binding, nearly all on metals, had a median error of 26% (0.53 eV; always guessing the measured median gives 15%), too strong in 21 of 26, with the right sign in 48 of 62 changes over 0.1 eV. Whether the flat cluster of six is the lower gave the observed wetting in 50 of 59 pairs, and wrongly said 'wets' in 9 and 'does not wet' in 0, while guessing that metals alone are wetted gets 50. No nitride, silica or passivated face was among these. The search can miss a form's lowest cluster, and the slab, its mesh or a sheet's cell can be too small. A search of twice the effort from another seed, on 25 random pairs whose surface mostly stays intact, ended over 0.1 eV lower for 8 of 129 structures and as much higher for 1 (by at most 1.2 eV, or 11% of that one's binding against free atoms). It found 6 forms that the first hadn't, and missed 3. With a denser mesh (and a metal one layer thicker) or a wider sheet, the binding per atom of 12 clusters of four against free atoms moved by at most 0.09 eV (2%). Heaped less flat moved by at most 0.11 eV (10% of its mean size), but for one case whose new search missed the lowest heap, by 2.0 eV."], "members": [{"member": "Ag(111)", "r²SCAN+rVV10": 0.48, "RPBE": 0.55, "PBEsol": 0.56}, {"member": "Al(111)", "note": "Its own record lists doubts.", "r²SCAN+rVV10": 0.54, "RPBE": 0.57, "PBEsol": 0.78}, {"member": "Cu(100)", "r²SCAN+rVV10": 0.28, "RPBE": 0.37, "PBEsol": 0.46}, {"member": "Cu(111)", "r²SCAN+rVV10": 0.21, "RPBE": 0.3, "PBEsol": 0.41}, {"member": "Ir(111)", "r²SCAN+rVV10": 0.04, "RPBE": 0.07, "PBEsol": 0.14}, {"member": "Mo(110)", "r²SCAN+rVV10": 0.27, "RPBE": 0.27, "PBEsol": 0.39}, {"member": "Pt(111)", "note": "Its own record lists doubts.", "r²SCAN+rVV10": -0.1, "RPBE": -0.08, "PBEsol": 0.0}, {"member": "Rh(111)", "note": "Its own record lists doubts.", "PBEsol": 0.25, "r²SCAN+rVV10": 0.14, "RPBE": 0.19}, {"member": "Ru(0001)", "note": "Its own record lists doubts.", "r²SCAN+rVV10": 0.1, "RPBE": 0.14, "PBEsol": 0.21}, {"member": "Ru(0001), with a full layer of H in fcc hollows", "note": "A reacted structure lies 1.8 eV lower in r²SCAN+rVV10. Its own record lists doubts.", "r²SCAN+rVV10": 0.39, "PBEsol": 0.5}, {"member": "Ru(0001), with a quarter layer of O in hcp hollows (2×2)", "note": "A reacted structure lies 3.8 eV lower in r²SCAN+rVV10. Its own record lists doubts.", "r²SCAN+rVV10": 0.2, "RPBE": 0.29, "PBEsol": 0.38}, {"member": "Si(111), with one CH₃ on each top Si atom", "note": "Its flat form's atoms differ in height by 1.7 Å, so that form isn't a level layer. The cluster that the energies use lies wholly beneath the slab's top layer, so they say nothing of how the metal binds to this surface or wets it. A reacted structure lies 0.4 eV lower in r²SCAN+rVV10. A cluster on top may be only metastable, and bindings can't be compared between metals here. Its own record lists doubts.", "r²SCAN+rVV10": 0.37, "PBEsol": 0.64, "rev-vdW-DF2": 0.66}, {"member": "Ta(110)", "r²SCAN+rVV10": 0.1, "RPBE": 0.11, "PBEsol": 0.24}, {"member": "Ti(0001)", "note": "In r²SCAN+rVV10 its lone adatom is another, from a wider search. Its own record lists doubts.", "r²SCAN+rVV10": 0.11, "RPBE": 0.16}, {"member": "TiN(111), with a full layer of F in the places of the next N", "note": "A reacted structure lies 0.7 eV lower in r²SCAN+rVV10. Its own record lists doubts.", "r²SCAN+rVV10": 1.32, "PBEsol": 1.7}, {"member": "TiN(111), with a full layer of NH in the places of the next N", "note": "A reacted structure lies 3.8 eV lower in r²SCAN+rVV10. Its own record lists doubts.", "r²SCAN+rVV10": -0.03, "RPBE": 0.07}, {"member": "TiN(111), with a full layer of O in the places of the next N", "r²SCAN+rVV10": -0.06, "RPBE": -0.11, "PBEsol": -0.21}, {"member": "W(110)", "PBEsol": 0.34}, {"member": "a free monolayer of MoS₂, with one top S in 16 missing", "note": "The lone adatom sits in the cell's one vacancy, so a binding against lone adatoms or smaller clusters sets one cluster on one vacancy against parts that each have their own. It's far weaker than the binding of an atom that arrives over the perfect sheet, and a negative value doesn't mean that the atoms repel. Its flat form's atoms differ in height by 1.7 Å, so that form isn't a level layer. A reacted structure lies 1.2 eV lower in r²SCAN+rVV10. Its own record lists doubts.", "r²SCAN+rVV10": -1.13, "PBEsol": -0.74, "rev-vdW-DF2": -0.85}, {"member": "bare AlN(10-10)", "r²SCAN+rVV10": 0.5, "PBEsol": 0.76, "rev-vdW-DF2": 0.6}, {"member": "bare C54-TiSi₂(001)", "note": "A reacted structure lies 1.9 eV lower in r²SCAN+rVV10. Its own record lists doubts.", "r²SCAN+rVV10": 0.52, "RPBE": 0.52, "PBEsol": 0.6}, {"member": "bare CoSi₂(111), ending in a Si–Co–Si trilayer", "note": "Its flat form's atoms differ in height by 1.2 Å, so that form isn't a level layer. Its own record lists doubts.", "r²SCAN+rVV10": -0.85, "RPBE": -0.67}, {"member": "bare GaAs(110)", "note": "Its flat form's atoms differ in height by 1.6 Å, so that form isn't a level layer. Its own record lists doubts.", "r²SCAN+rVV10": 0.22, "rev-vdW-DF2": 0.29}, {"member": "bare GaN(10-10)", "note": "Its own record lists doubts.", "r²SCAN+rVV10": 0.41, "PBEsol": 0.65, "rev-vdW-DF2": 0.49}, {"member": "bare MgO(100)", "note": "Its own record lists doubts.", "r²SCAN+rVV10": 0.87, "PBEsol": 1.22, "rev-vdW-DF2": 1.0}, {"member": "bare NiAl(110)", "r²SCAN+rVV10": 0.15, "RPBE": 0.22}, {"member": "bare RuAl(110)", "note": "Its own record lists doubts.", "PBEsol": 0.2, "r²SCAN+rVV10": 0.13, "RPBE": 0.13}, {"member": "bare RuO₂(110)", "note": "A reacted structure lies 0.8 eV lower in PBEsol. Its own record lists doubts.", "PBEsol": 0.17, "r²SCAN+rVV10": -0.03}, {"member": "bare Si(100), with buckled dimers (p(2×2))", "note": "In r²SCAN+rVV10 the lone adatom has sunk into the surface, while 4 of the 5 atoms of the cluster that the energies use lie over 1.5 Å higher. So its bindings against lone adatoms include the cost of bringing those up, and don't say how atoms bind when they meet on top of the surface. Its flat form's atoms differ in height by 1.8 Å, so that form isn't a level layer. In HSE06+D3(BJ) a structure is from another search. Its own record lists doubts.", "r²SCAN+rVV10": -0.11, "PBEsol": -1.44, "rev-vdW-DF2": -0.84}, {"member": "bare TaC(100)", "r²SCAN+rVV10": 0.77, "RPBE": 0.84, "PBEsol": 0.97}, {"member": "bare TiC(100)", "r²SCAN+rVV10": 0.91, "RPBE": 0.93, "PBEsol": 1.05}, {"member": "bare TiN(100)", "r²SCAN+rVV10": 0.94, "RPBE": 1.05, "PBEsol": 1.27}, {"member": "bare TiN(111), ending in Ti", "note": "Its own record lists doubts.", "PBEsol": 0.4, "r²SCAN+rVV10": 0.27, "RPBE": 0.21}, {"member": "bare WC(0001), ending in W", "r²SCAN+rVV10": 0.33, "RPBE": 0.37, "PBEsol": 0.41}, {"member": "bare ZrN(100)", "note": "Its own record lists doubts.", "r²SCAN+rVV10": 0.67, "RPBE": 0.81, "PBEsol": 1.0}, {"member": "bare cubic TaN(100), distorted", "note": "In r²SCAN+rVV10 its lone adatom is another, from a wider search. Its own record lists doubts.", "PBEsol": 0.88, "r²SCAN+rVV10": 0.61, "RPBE": 0.72}, {"member": "bare monoclinic HfO₂(-111)", "note": "Its own record lists doubts.", "r²SCAN+rVV10": 0.63, "rev-vdW-DF2": 0.94}, {"member": "bare wurtzite ZnO(10-10)", "note": "Its flat form's atoms differ in height by 0.9 Å, so that form isn't a level layer. Its own record lists doubts.", "PBEsol": 0.3, "rev-vdW-DF2": 0.13}, {"member": "bare β-Mo₂N(001)", "note": "A reacted structure lies 0.4 eV lower in PBEsol. Its own record lists doubts.", "PBEsol": 0.38, "r²SCAN+rVV10": 0.44, "RPBE": 0.41}, {"member": "bare β-Si₃N₄(0001)", "note": "Its heaped form reaches 1.5 Å deeper than the flat one, into the surface or a hollow of it, and so isn't a mound on top. Its own record lists doubts.", "r²SCAN+rVV10": -0.58, "PBEsol": -0.54, "rev-vdW-DF2": -0.44}, {"member": "bare θ-TaN(0001), ending in Ta", "note": "In r²SCAN+rVV10 its lone adatom is another, from a wider search. Its own record lists doubts.", "PBEsol": 0.38, "r²SCAN+rVV10": -0.01, "RPBE": 0.14}, {"member": "graphene", "note": "Its own record lists doubts.", "r²SCAN+rVV10": 1.06, "PBEsol": 1.59, "rev-vdW-DF2": 1.41}, {"member": "hydroxylated monoclinic HfO₂(-111), with 2.3 terminal OH and 2.3 bridging OH per nm²", "note": "A reacted structure lies 1.0 eV lower in r²SCAN+rVV10. Its own record lists doubts.", "r²SCAN+rVV10": 0.61, "rev-vdW-DF2": 0.97}, {"member": "monolayer 1T-HfS₂", "note": "Its flat form's atoms differ in height by 1.8 Å, so that form isn't a level layer. Its own record lists doubts.", "r²SCAN+rVV10": -0.13}, {"member": "monolayer 1T-PtSe₂", "note": "Its flat form's atoms differ in height by 1.6 Å, so that form isn't a level layer. A reacted structure lies 6.9 eV lower in r²SCAN+rVV10. In PBEsol its lone adatom is another, from a wider search. Its own record lists doubts.", "r²SCAN+rVV10": 0.43, "PBEsol": 0.18, "rev-vdW-DF2": 0.44}, {"member": "monolayer MoSe₂", "note": "A reacted structure lies 2.1 eV lower in r²SCAN+rVV10. Its own record lists doubts.", "r²SCAN+rVV10": 0.8}, {"member": "monolayer MoS₂", "note": "In PBEsol and rev-vdW-DF2 its lone adatom is another, from a wider search. Its own record lists doubts.", "r²SCAN+rVV10": 0.81, "PBEsol": 0.93, "rev-vdW-DF2": 0.93}, {"member": "monolayer MoTe₂", "note": "In r²SCAN+rVV10 the lone adatom has sunk into the surface, while 5 of the 5 atoms of the cluster that the energies use lie over 1.5 Å higher. So its bindings against lone adatoms include the cost of bringing those up, and don't say how atoms bind when they meet on top of the surface. Its flat form's atoms differ in height by 1.5 Å, so that form isn't a level layer. A reacted structure lies 5.5 eV lower in r²SCAN+rVV10. Its own record lists doubts.", "r²SCAN+rVV10": -0.76, "PBEsol": -1.07, "rev-vdW-DF2": -0.99}, {"member": "monolayer WSe₂", "note": "Its own record lists doubts.", "r²SCAN+rVV10": 1.02}, {"member": "monolayer WS₂", "note": "Its flat form's atoms differ in height by 1.0 Å, so that form isn't a level layer. In PBEsol and rev-vdW-DF2 its lone adatom is another, from a wider search. Its own record lists doubts.", "r²SCAN+rVV10": 0.98, "PBEsol": 1.07, "rev-vdW-DF2": 1.1}, {"member": "monolayer h-BN", "note": "Its own record lists doubts.", "r²SCAN+rVV10": 1.21, "PBEsol": 1.84}, {"member": "α-cristobalite SiO₂(101) with 2.4 OSiMe₃ and 2.4 OH per nm²", "note": "In r²SCAN+rVV10 the lone adatom has sunk into the surface, while 4 of the 5 atoms of the cluster that the energies use lie over 1.5 Å higher. So its bindings against lone adatoms include the cost of bringing those up, and don't say how atoms bind when they meet on top of the surface. A reacted structure lies 1.9 eV lower in r²SCAN+rVV10. Its own record lists doubts.", "r²SCAN+rVV10": 1.05, "PBEsol": 1.43, "rev-vdW-DF2": 1.15}, {"member": "α-cristobalite SiO₂(101) with 4.9 F per nm²", "note": "Its flat form's atoms differ in height by 1.1 Å, so that form isn't a level layer. Its own record lists doubts.", "r²SCAN+rVV10": 1.29, "PBEsol": 1.82, "rev-vdW-DF2": 1.38}, {"member": "α-cristobalite SiO₂(101) with 4.9 single silanols per nm²", "note": "Its flat form's atoms differ in height by 0.9 Å, so that form isn't a level layer. A reacted structure lies 1.8 eV lower in r²SCAN+rVV10. Its own record lists doubts.", "r²SCAN+rVV10": 1.01, "PBEsol": 1.34, "rev-vdW-DF2": 1.1}, {"member": "β-Si₃N₄(10-10) with 4.5 NH₂ and 4.5 NH per nm²", "note": "Its flat form's atoms differ in height by 1.1 Å, so that form isn't a level layer. Its own record lists doubts.", "r²SCAN+rVV10": 1.03, "PBEsol": 1.36}, {"member": "θ-TaN(0001), with a full layer of NH in the places of the next N", "note": "Its flat form's atoms differ in height by 1.0 Å, so that form isn't a level layer. A reacted structure lies 4.8 eV lower in PBEsol. In RPBE and r²SCAN+rVV10 a structure is from another search. Its own record lists doubts.", "PBEsol": -0.16, "r²SCAN+rVV10": -0.37, "RPBE": -0.15}]}]}